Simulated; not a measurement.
{"material": "P6₃mc CdS(11-20) on P2₁3 RuGe(100)", "family": "junctions of semiconductors and insulators", "design": {"substrate": "RuGe", "film": "CdS", "fit": 1}, "method": "One abrupt interface between two stoichiometric slabs in vacuum, at 0 K, with the film strained to the substrate. Indices are on the axes of each space group's standard setting. Each crystal was relaxed beforehand in r²SCAN+rVV10 in VASP. The learned potential PET-MAD ranked its faces and endings, and with D3 chose the arrangement, and but for magnetic metals and some other magnets set the film's thinning and inner displacements and each slab's far face, which DFT holds as they are. r²SCAN+rVV10 in our DFT code (PAW, 480 eV, dipole correction) relaxed up to 6 Å on each side of the interface, and the same atoms of each slab alone, for up to three pairs of endings. The values are those of the pair with the highest work of separation less the cost of its two cuts, which is the potential's less what the bare slabs gain in DFT. Band edges are those of the unstrained bulk crystals in HSE06, plus any spin–orbit shift from r²SCAN in VASP, lined up by the atoms' potentials in each slab's middle, and followed to the interface along any field there.", "check_against_measurements": {"summary": "The valence offsets were compared with published measurements on 103 pairs, whatever face was measured, and the conduction offsets on 40, many of them derived from measured gaps. They were 0.91 and 0.93 eV off (root mean square). Half of the valence offsets were within 0.38 eV, but 19 missed by over 1 eV, and the worst by 3.9 eV. Sorted afterwards, those with a face that is said to be made neutral by a partly filled plane, or with a warning of a field, did no better than predicting no change, and those with a gap of over 6 eV were about 1.2 eV off. The work and the dipole are unchecked. About a fifth of the library was added after this comparison: most of its magnets, ordered alloys and semimetals, every crystal of over 24 atoms, and those with Pr, Nd or a noble gas.", "properties": {"valence offset": {"bar": "missed, with a mean error in a change of 0.92 eV, against a bar of 0.35 and 1.76 for predicting no change", "least_change_taken_as_resolved": "0.95 eV"}, "conduction offset": {"bar": "missed, with a mean error in a change of 0.70 eV, against a bar of 0.35 and 1.42 for predicting no change", "least_change_taken_as_resolved": "0.95 eV"}}}, "warnings": ["Nothing tests how far the two crystals would react in time, or whether this interface could be grown. Other faces, endings or oxygen contents can give very different values."], "caution": "Some of these results are doubtful; see the notes after them.", "substrate": {"formula": "RuGe", "space_group": "P2_13", "lattice_lengths_A": [4.843, 4.843, 4.843], "face": "(100)", "cells_in_the_ending": 1, "outer_planes_before_relaxing": "RuGe, RuGe at 1.1 Å, RuGe at 2.5 Å", "on_the_relaxed_bare_face": "each element's outermost atom lies at a depth of 0.0 Å for Ge and 0.1 Å for Ru", "hse06_gap_eV": 0.55, "r2scan_rvv10_gap_without_spin_orbit_coupling_eV": 0.19, "spin_orbit_coupling_included": true, "bare_ionisation_energy_eV": 4.89, "bare_electron_affinity_eV": 4.34}, "film": {"formula": "CdS", "space_group": "P6_3mc", "lattice_lengths_A": [4.149, 4.149, 6.761], "face": "(11-20)", "cells_in_the_ending": 1, "outer_planes_before_relaxing": "Cd₂S₂, Cd₂S₂ at 2.1 Å", "on_the_relaxed_bare_face": "each element's outermost atom lies at a depth of 0.0 Å for S and 0.6 Å for Cd", "note": "The lattice lengths are the unstrained crystal's, and the bare levels the strained film's.", "hse06_gap_eV": 2.19, "r2scan_rvv10_gap_without_spin_orbit_coupling_eV": 1.59, "spin_orbit_coupling_included": true, "bare_ionisation_energy_eV": 6.63, "bare_electron_affinity_eV": 4.44}, "fit": "1 cell of CdS(11-20) on 2 of RuGe(100), with [1-100] along [011], in 46.9 Å² and 116 atoms; the film is strained by +1.3% and −4.7% in the plane and +2.3% along its normal", "values": {"valence_offset_eV": -1.28, "conduction_offset_eV": 0.37, "work_of_separation_J_per_m2": 1.34, "shortest_distance_across_A": 2.32, "interface_dipole_eV": 0.47, "alignment": "straddling (type I), with the lower conduction edge in RuGe and the higher valence edge in RuGe"}, "standard_errors": {}, "definitions": {"valence_offset_eV": "The film's valence edge less the substrate's.", "conduction_offset_eV": "The film's conduction edge less the substrate's.", "work_of_separation_J_per_m2": "The energy to part the interface into two relaxed slabs, with the film still strained.", "shortest_distance_across_A": "The shortest distance between an atom of the substrate and one of the film.", "interface_dipole_eV": "How far joining raises the film's levels against the substrate's, from where a common vacuum level puts them."}, "search": ["the learned potential PET-MAD, with D3's dispersion, relaxed 32 placings, and has a work of separation of 1.48 J/m² for this one", "RuGe ends, before relaxing and in one cell of its face, in RuGe, RuGe at 1.1 Å, RuGe at 2.5 Å", "CdS ends, before relaxing and in one cell of its face, in Cd₂S₂, Cd₂S₂ at 2.1 Å"], "other_endings": [], "bonding": "shortest distance across 2.32 Å (S–Ru, the film's atom first); contacts within 1.17 times their covalent radii and 0.7 Å of both atoms' shortest: S–Ru 4.3 per nm² at 2.32–2.37 Å, S–Ge 2.1 per nm² at 2.63 Å, Cd–Ru 6.4 per nm² at 2.78–3.02 Å, Cd–Ge 4.3 per nm² at 2.96–2.98 Å", "structure": {"cell_A": [[4.843, 4.843, 0.0], [-4.843, 4.843, 0.0], [0.0, 0.0, 56.0]], "symbols": "Ru Ge Ge Ru Ru Ge Ge Ru Ru Ge Ge Ru Ru Ge Ge Ru Ru Ge Ge Ru Ru Ge Ge Ru Ru Ge Ge Ru Ru Ge Ge Ru Ru Ge Ge Ru Ru Ge Ge Ru Ru Ge Ge Ru Ru Ge Ge Ru Ru Ge Ge Ru Ru Ge Ge Ru Ru Ge Ge Ru Ru Ge Ge Ru Ru Ge Ge Ru Ru Ge Ge Ru Ru Ge Ge Ru Ru Ge Ge Ru Cd Cd S S Cd Cd S S Cd Cd S S Cd Cd S S Cd Cd S S Cd Cd S S Cd Cd S S Cd Cd S S Cd Cd S S", "substrate_atoms": 80, "positions_from_the_learned_potential_A": [[-3.27, 5.58, 7.26], [0.85, 3.15, 7.16], [-0.85, 5.59, 7.89], [-1.67, 7.95, 8.15], [0.63, 4.19, 9.47], [1.65, 1.68, 9.55], [3.21, 4.06, 10.42], [-0.61, 6.65, 10.58], [-3.04, 5.48, 11.81], [0.79, 3.21, 11.99], [-0.79, 5.63, 12.83], [3.04, 3.04, 13.0], [0.62, 4.22, 14.24], [1.63, 1.63, 14.41], [3.21, 4.05, 15.25], [-0.62, 6.64, 15.42], [-3.04, 5.46, 16.66], [0.79, 3.21, 16.83], [-0.79, 5.63, 17.67], [3.04, 3.04, 17.84], [0.62, 4.22, 19.08], [1.63, 1.63, 19.25], [3.21, 4.05, 20.09], [-0.62, 6.64, 20.26], [-3.04, 5.46, 21.5], [0.79, 3.21, 21.68], [-0.79, 5.63, 22.51], [3.04, 3.04, 22.68], [0.62, 4.22, 23.93], [1.63, 1.63, 24.1], [3.21, 4.06, 24.94], [-0.62, 6.64, 25.11], [-3.03, 5.47, 26.36], [0.77, 3.21, 26.5], [-0.76, 5.66, 27.41], [3.05, 3.1, 27.47], [0.7, 4.2, 28.79], [1.61, 1.66, 28.96], [3.15, 4.19, 29.76], [-0.78, 6.67, 29.84], [1.58, 5.58, 7.26], [0.85, 7.99, 7.16], [3.99, 5.59, 7.89], [-1.67, 3.1, 8.15], [0.63, 9.04, 9.47], [1.65, 6.52, 9.55], [-1.63, 4.06, 10.42], [-0.61, 1.8, 10.58], [1.81, 5.48, 11.81], [0.79, 8.06, 11.99], [-0.79, 0.79, 12.83], [-1.8, 3.04, 13.0], [0.62, 9.06, 14.24], [1.63, 6.47, 14.41], [-1.63, 4.05, 15.25], [-0.62, 1.8, 15.42], [1.8, 5.46, 16.66], [0.79, 8.06, 16.83], [-0.79, 0.79, 17.67], [-1.8, 3.04, 17.84], [0.62, 9.06, 19.08], [1.63, 6.47, 19.25], [-1.63, 4.05, 20.09], [-0.62, 1.8, 20.26], [1.8, 5.46, 21.5], [0.79, 8.06, 21.68], [-0.79, 0.79, 22.51], [-1.8, 3.04, 22.68], [0.62, 9.06, 23.93], [1.63, 6.47, 24.1], [-1.63, 4.06, 24.94], [-0.62, 1.78, 25.11], [1.8, 5.46, 26.34], [0.77, 8.06, 26.49], [-0.77, 0.78, 27.4], [-1.81, 3.06, 27.41], [-4.1, 4.17, 28.8], [1.6, 6.52, 29.05], [-1.67, 4.16, 29.68], [-0.82, 1.77, 29.76], [0.03, 3.73, 48.23], [-3.45, 5.09, 48.22], [-1.17, 5.77, 48.84], [-0.64, 1.45, 48.84], [2.97, 6.14, 46.66], [-1.02, 7.0, 46.66], [1.27, 8.06, 46.55], [1.9, 3.85, 46.55], [0.53, 3.75, 44.42], [-3.48, 4.58, 44.42], [-1.18, 5.63, 44.49], [-0.51, 1.45, 44.49], [2.99, 6.18, 42.34], [-1.07, 6.96, 42.34], [1.24, 8.01, 42.34], [1.95, 3.88, 42.34], [0.57, 3.76, 40.22], [-3.49, 4.54, 40.22], [-1.18, 5.59, 40.22], [-0.47, 1.46, 40.22], [2.99, 6.18, 38.1], [-1.07, 6.96, 38.1], [1.24, 8.01, 38.1], [1.95, 3.88, 38.1], [0.61, 3.75, 35.95], [-3.48, 4.54, 35.97], [-1.18, 5.55, 36.01], [-0.44, 1.46, 36.01], [3.05, 6.21, 33.87], [-1.09, 6.95, 33.94], [1.24, 7.95, 33.88], [2.02, 3.92, 33.84], [0.85, 3.79, 31.61], [-3.86, 4.0, 31.57], [-1.14, 5.53, 31.85], [-0.17, 1.44, 31.98]], "relaxed_positions_A": [[-3.27, 5.58, 7.26], [0.85, 3.15, 7.16], [-0.85, 5.59, 7.89], [-1.67, 7.95, 8.15], [0.63, 4.19, 9.47], [1.65, 1.68, 9.55], [3.21, 4.06, 10.42], [-0.61, 6.65, 10.58], [-3.04, 5.48, 11.81], [0.79, 3.21, 11.99], [-0.79, 5.63, 12.83], [3.04, 3.04, 13.0], [0.62, 4.22, 14.24], [1.63, 1.63, 14.41], [3.21, 4.05, 15.25], [-0.62, 6.64, 15.42], [-3.04, 5.46, 16.66], [0.79, 3.21, 16.83], [-0.79, 5.63, 17.67], [3.04, 3.04, 17.84], [0.62, 4.22, 19.08], [1.63, 1.63, 19.25], [3.21, 4.05, 20.09], [-0.62, 6.64, 20.26], [-3.04, 5.46, 21.5], [0.79, 3.21, 21.68], [-0.79, 5.63, 22.51], [3.04, 3.04, 22.68], [0.62, 4.22, 23.93], [1.63, 1.63, 24.1], [3.21, 4.07, 24.94], [-0.62, 6.64, 25.09], [-3.05, 5.49, 26.34], [0.76, 3.22, 26.51], [-0.8, 5.66, 27.41], [3.04, 3.11, 27.43], [0.69, 4.21, 28.77], [1.62, 1.69, 28.97], [3.17, 4.18, 29.73], [-0.76, 6.7, 29.83], [1.58, 5.58, 7.26], [0.85, 7.99, 7.16], [3.99, 5.59, 7.89], [-1.67, 3.1, 8.15], [0.63, 9.04, 9.47], [1.65, 6.52, 9.55], [-1.63, 4.06, 10.42], [-0.61, 1.8, 10.58], [1.81, 5.48, 11.81], [0.79, 8.06, 11.99], [-0.79, 0.79, 12.83], [-1.8, 3.04, 13.0], [0.62, 9.06, 14.24], [1.63, 6.47, 14.41], [-1.63, 4.05, 15.25], [-0.62, 1.8, 15.42], [1.8, 5.46, 16.66], [0.79, 8.06, 16.83], [-0.79, 0.79, 17.67], [-1.8, 3.04, 17.84], [0.62, 9.06, 19.08], [1.63, 6.47, 19.25], [-1.63, 4.05, 20.09], [-0.62, 1.8, 20.26], [1.8, 5.46, 21.5], [0.79, 8.06, 21.68], [-0.79, 0.79, 22.51], [-1.8, 3.04, 22.68], [0.62, 9.06, 23.93], [1.63, 6.47, 24.1], [-1.63, 4.07, 24.95], [-0.62, 1.8, 25.09], [1.79, 5.48, 26.34], [0.77, 8.07, 26.5], [-0.8, 0.79, 27.4], [-1.82, 3.08, 27.41], [-4.12, 4.21, 28.76], [1.62, 6.53, 29.0], [-1.68, 4.14, 29.73], [-0.82, 1.76, 29.77], [0.06, 3.7, 48.25], [-3.42, 5.07, 48.24], [-1.14, 5.74, 48.85], [-0.61, 1.42, 48.85], [3.0, 6.11, 46.67], [-0.99, 6.97, 46.67], [1.3, 8.04, 46.57], [1.93, 3.83, 46.57], [0.56, 3.72, 44.43], [-3.45, 4.56, 44.43], [-1.15, 5.6, 44.51], [-0.48, 1.42, 44.5], [3.02, 6.15, 42.36], [-1.04, 6.94, 42.36], [1.27, 7.98, 42.36], [1.98, 3.85, 42.36], [0.6, 3.73, 40.24], [-3.46, 4.51, 40.23], [-1.15, 5.56, 40.23], [-0.44, 1.43, 40.23], [3.02, 6.15, 38.11], [-1.04, 6.94, 38.11], [1.27, 7.98, 38.11], [1.98, 3.85, 38.11], [0.64, 3.72, 35.97], [-3.47, 4.5, 35.98], [-1.15, 5.5, 36.04], [-0.42, 1.43, 36.02], [3.08, 6.18, 33.88], [-1.06, 6.91, 33.98], [1.28, 7.92, 33.87], [2.05, 3.87, 33.87], [0.9, 3.71, 31.6], [-4.02, 3.8, 31.51], [-0.96, 5.55, 31.83], [-0.11, 1.35, 32.0]], "largest_force_eV_per_A": 0.052}, "notes_on_the_results": {"warnings": ["Alone, the slab of RuGe has states deep in its gap, as a face that isn't fully reconstructed does. Its bare levels, the dipole and the work may therefore be far from a real surface's, and so may the line-up where the crystals hardly bond.", "The joined cell has next to no gap in r²SCAN, so the offsets depend on how the states there are filled."]}, "run_times": ["structure search with the learned potential PET-MAD and D3 (116 atoms): 257 s on 16 vCPUs (AMD EPYC).", "r²SCAN+rVV10 potentials and edges of a bulk crystal in our DFT code, 2 runs (4 to 8 atoms): 5 to 8 s each on 16 vCPUs (AMD EPYC, Intel Xeon).", "HSE06 band edges of a bulk crystal in our DFT code, 2 runs (4 to 8 atoms): 23 to 30 s each on 16 vCPUs (Intel Xeon).", "r²SCAN+rVV10 relaxation of a slab in our DFT code, 3 runs (36 to 116 atoms): 41 to 229 s each on 16 vCPUs (AMD EPYC).", "r²SCAN+rVV10 single point of a slab in our DFT code, 3 runs (36 to 116 atoms): 28 to 313 s each on 16 vCPUs (AMD EPYC, Intel Xeon)."]}